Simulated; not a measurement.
{"formula": "Rb3AsO3S", "space_group": "P2_1/m", "property": "orbital make-up of the electronic states", "method": {"name": "r²SCAN, with Löwdin's projections of the states", "program": "our DFT code", "known_error": "In our tests on 61 crystals, our DFT code and VASP agreed within 0.05 eV on a centre and 1 point on a share nine times in ten, but another choice of orbitals often changes a share by 10 to 60% of itself, and typically moves a centre by 0.1 eV, or by 0.3 for an early metal's d and 0.7 for a metal's p."}, "notes": ["Our DFT code projects the states on free atoms' orbitals, made orthogonal by Löwdin's method, and our own script averages over energy, so counts and shares are approximate.", "A shell's centre is the mean energy of the middle 80% of its filled states, over all its element's atoms, and its marks are the means around their 10% and 90% points. Its count includes its share of the bonds, so a formally empty shell has one too.", "Energies are from the valence-band top, and states are counted down to −12 eV, or −17 for Rb 4p and As 4s. A shell may have gaps between its marks, so its centre is a mean and needn't be a level. Weight in a distant band can pull a mark far out, and the centre too.", "The shares of the highest filled and the lowest empty state are means over any states that are degenerate with them. Those within 0.3 eV can differ, since a flatter band nearby can outweigh that state.", "These states are calculated without spin–orbit coupling, which would split Rb 4p.", "The remaining notes are on the crystal's structure and ground state.", "The gap in r²SCAN is typically 20 to 30% too narrow, by our tests."], "caution": "Some of these results are doubtful; see the notes after them.", "structure": {"cell": {"a": 6.667, "b": 6.127, "c": 9.131, "beta": 100.6}, "sites": [["Rb", "2e", 0.1778, 0.25, 0.0309], ["Rb", "2e", 0.241, 0.25, 0.5085], ["Rb", "2e", 0.7141, 0.25, 0.235], ["As", "2e", 0.8101, 0.25, 0.7097], ["O", "2e", 0.6961, 0.25, 0.5287], ["O", "4f", 0.0424, 0.5252, 0.2502], ["S", "2e", 0.5787, 0.25, 0.8528]], "relaxed_in": "r²SCAN", "starting_structure": "a guess, made by putting other elements into another crystal's structure, and relaxing or resizing it with learned potentials"}, "values": {"filled_shells": {"Rb 4p": {"electrons_per_atom": 6.0, "centre_eV": -9.5, "lower_mark_eV": -9.9, "upper_mark_eV": -9.2}, "As 4s": {"electrons_per_atom": 0.6, "centre_eV": -8.08, "lower_mark_eV": -11.8, "upper_mark_eV": -7.2}, "As 4p": {"electrons_per_atom": 1.6, "centre_eV": -4.64, "lower_mark_eV": -11.6, "upper_mark_eV": -3.6}, "O 2p": {"electrons_per_atom": 5.1, "centre_eV": -1.76, "lower_mark_eV": -4.6, "upper_mark_eV": -0.4}, "S 3p": {"electrons_per_atom": 5.0, "centre_eV": -0.83, "lower_mark_eV": -4.0, "upper_mark_eV": -0.1}}, "shares_within_0.3_eV_of_the_valence_band_top_percent": {"S 3p": 68, "O 2p": 29, "the rest": 3}, "shares_within_0.3_eV_of_the_conduction_band_bottom_percent": {"O 2p": 10, "As 4s": 8, "S 3p": 8, "As 4p": 1, "the rest": 73}, "shares_of_the_highest_filled_state_percent": {"S 3p": 74, "O 2p": 23, "the rest": 2}, "shares_of_the_lowest_empty_state_percent": {"O 2p": 8, "As 4s": 7, "S 3p": 6, "the rest": 79}}, "ground_state": {"method": "r²SCAN", "program": "our DFT code", "energy_above_hull_meV_per_atom": 0, "magnetic_order": "none"}, "notes_on_the_results": {"notes": ["What a shell has below the lowest energy that is counted, as in the 2s bands of N, O and F, is left out, so its count can be short. That limit may run through a band here, so the marks and centres of As 4p may depend on it.", "The highest energy at which Rb 4p holds most of the states is −9.17 eV, and the next band begins 1.65 eV above that.", "The rest of the states lies in shells that aren't named, such as most elements' outer s, or in no orbital, as between the atoms. At the conduction-band bottom it is so large that the named shells are a poor description. Most metals' empty p shells aren't projected on, so their neighbours' counts and shares take in part of that weight."]}, "run_times": {"this_property": ["Our DFT code, r²SCAN single point with density of states (16 atoms, 48 k-points, 567-point k-mesh for the density of states): 57 s on 16 vCPUs (Intel Xeon)."]}}